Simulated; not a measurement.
{"formula": "KGdAuSe3", "space_group": "Cmcm", "property": "Bader charges", "method": {"name": "r²SCAN+rVV10, with Bader's analysis of the density", "program": "our DFT code", "known_error": "In our tests on over 100 crystals, our DFT code's and VASP's mean charges of an element differed by 0.01 e in the median, and by about 0.3 e at most, in perchlorates, where our DFT code's match a calculation with all the electrons."}, "notes": ["Sites are numbered by element in the order of the structure's list, and are given only where an element's atoms differ by 0.05 e or more.", "A Bader charge is not an oxidation state: in a salt it's usually smaller, and in an alloy it also counts how the atoms share the space.", "Our own script averages the atoms' charges, and gives any maximum of the density on a bond between two like atoms of a non-metal or metalloid to those atoms.", "Electrons between the atoms, as in an electride, count as an atom's unless the density has a maximum there.", "The values leave out spin–orbit coupling."], "caution": "The crystal's structure or ground state is in some doubt; see the notes after the results.", "values": {"mean_charges_e": {"K": 0.82, "Gd": 1.82, "Au": -0.16, "Se": -0.83}, "charges_of_unlike_sites_e": {"Se1": -0.72, "Se2": -0.88}, "mean_basin_volumes_Å3": {"K": 20.9, "Gd": 16.8, "Au": 23.6, "Se": 33.3}}, "structure": {"cell": {"a": 4.094, "b": 14.841, "c": 10.622}, "sites": [["K", "4c", 0, 0.2454, 0.25], ["Gd", "4a", 0, 0, 0], ["Au", "4c", 0, 0.5304, 0.25], ["Se", "4c", 0, 0.9199, 0.25], ["Se", "8f", 0, 0.3673, 0.5557]], "relaxed_in": "r²SCAN+rVV10", "starting_structure": "a guess, made by putting other elements into a structure that a learned potential had relaxed, and scaling its cell"}, "ground_state": {"method": "r²SCAN+rVV10", "program": "our DFT code", "energy_above_hull_meV_per_atom": 124, "magnetic_order": "ferromagnetic", "kind_of_order_is_decided_in_this_method": false}, "notes_on_the_results": {"notes": ["The remaining notes are on the crystal's structure and ground state.", "The magnetic order is undecided, since the lowest states are too close to rank with confidence.", "r²SCAN+rVV10 can choose the wrong magnetic order in a metal."]}, "run_times": {"this_property": ["Our DFT code, r²SCAN+rVV10 single point with Bader charges (12 atoms, 320 k-points, spin-polarised): 2.3 min on 16 vCPUs (Intel Xeon)."]}}